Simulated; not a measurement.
{"material": "Pnma Cr₃C₂(001) on P-4m2 AlInP₂(112) [zincblende (110)]", "family": "metals on semiconductors and insulators", "design": {"substrate": "AlInP2", "film": "Cr3C2", "fit": 1}, "method": "One abrupt interface between two stoichiometric slabs in vacuum, at 0 K, with the film strained to the substrate. Indices are on the axes of each space group's standard setting. Each crystal was relaxed beforehand in r²SCAN+rVV10 in VASP. The learned potential PET-MAD ranked its faces and endings, and with D3 chose the arrangement, and but for magnetic metals and some other magnets set the film's thinning and inner displacements and each slab's far face, which DFT holds as they are. r²SCAN+rVV10 in our DFT code (PAW, 480 eV, dipole correction) relaxed up to 6 Å on each side of the interface, and the same atoms of each slab alone, for up to three pairs of endings. The values are those of the pair with the highest work of separation less the cost of its two cuts, which is the potential's less what the bare slabs gain in DFT. Band edges are those of the unstrained bulk crystals in HSE06, plus any spin–orbit shift from r²SCAN in VASP, lined up by the atoms' potentials in each slab's middle, and followed to the interface along any field there.", "check_against_measurements": {"summary": "The barriers were compared with published measurements on 249 pairs, whatever face was measured and with a pair's two barriers related by its measured gap, and were 0.45 eV off for electrons and 0.53 for holes (root mean square), with the largest misses on wide gaps. Their differences between two substrates under one metal beat predicting none, though for electrons only narrowly without the gaps of over 5 eV, but those between two metals on one substrate didn't: they were 0.44 eV off against 0.38, though 70% of those measured at 0.2 eV or more had the right sign. The works were compared with those of 62 pairs, mostly from liquid drops on ceramics or glass and then raised by 28% (the median by which the solid metals' calculated surface energies exceed their liquids' measured surface tensions), and were 0.76 J/m² too high on average, most of all on nitrides, SiC and diamond, and their differences were worse than predicting none (1.04 against 0.54 J/m²). The dipole is unchecked. Where two metals' barriers were calculated to differ by 0.65 eV or more, the measured difference was typically a third of that, so a ranking of metals is the calculation's, and may not hold in real contacts. The 25 electron barriers that were calculated at 0.6 eV or less, with 1.5 eV or more for holes, were 0.5 eV too low on average. About a fifth of the library was added after this comparison: most of its magnets, ordered alloys and semimetals, every crystal of over 24 atoms, and those with Pr, Nd or a noble gas. Eleven electron barriers with those metals, seven of them Cr's, were then 0.77 eV off, or 0.43 without Cr on BN, which was 2.2 eV too low. Three more were stopped unfinished.", "properties": {"electron barrier": {"bar": "missed, with an error in a change of substrate of 0.63 eV, against a bar of 0.40 and 1.31 for predicting no change", "least_change_taken_as_resolved": "0.65 eV"}, "hole barrier": {"bar": "missed, with an error in a change of substrate of 0.80 eV, against a bar of 0.40 and 1.71 for predicting no change", "least_change_taken_as_resolved": "0.8 eV"}}, "failed": {"a barrier's change between two metals on one substrate": "an error of 0.44 eV, against a bar of 0.40 and 0.38 for predicting no change", "work of separation": "an error in a change of 1.04 J/m², against a bar of 0.45 and 0.54 for predicting no change"}}, "known_limit": "Against measurements of liquid metals on crystals with a gap, this method's works of separation did worse than predicting no change. They are those of ideal, clean faces, and can be many times the measured ones, above all on diamond, SiC and nitrides.", "warnings": ["Cr₃C₂ is taken to have no magnetic order, and so has no spin here, whether or not r²SCAN would give it a moment.", "AlInP₂ is a small ordered cell, which stands for a crystal whose mixed atoms are usually disordered. Its gap and band edges may differ from a random one's by a few tenths of an eV.", "Nothing tests how far the two crystals would react in time, or whether this interface could be grown. Other faces, endings or oxygen contents can give very different values."], "caution": "Some of these results are doubtful; see the notes after them.", "substrate": {"formula": "AlInP2", "space_group": "P-4m2", "lattice_lengths_A": [4.0, 4.0, 5.688], "face": "(112)", "cells_in_the_ending": 1, "outer_planes_before_relaxing": "AlInP₂, AlInP₂ at 2.1 Å", "on_the_relaxed_bare_face": "each element's outermost atom lies at a depth of 0.0 Å for P, 0.7 Å for In and 0.8 Å for Al", "hse06_gap_eV": 2.19, "r2scan_rvv10_gap_without_spin_orbit_coupling_eV": 1.84, "spin_orbit_coupling_included": true, "bare_ionisation_energy_eV": 5.84, "bare_electron_affinity_eV": 3.65}, "film": {"formula": "Cr3C2", "space_group": "Pnma", "lattice_lengths_A": [5.432, 2.79, 11.383], "face": "(001)", "cells_in_the_ending": 1, "outer_planes_before_relaxing": "Cr, CrC at 0.4 Å, CrC at 1.8 Å, Cr at 2.2 Å", "on_the_relaxed_bare_face": "each element's outermost atom lies at a depth of 0.0 Å for Cr and 0.4 Å for C", "note": "The lattice lengths are the unstrained crystal's, and the bare levels the strained film's.", "bare_work_function_eV": 4.79}, "fit": "6 cells of Cr₃C₂(001) on 2 of AlInP₂(112), with [010] along [1-10], in 90.7 Å² and 192 atoms; the film is strained by +1.4% and −1.6% in the plane and +0.4% along its normal", "values": {"electron_barrier_eV": 0.84, "hole_barrier_eV": 1.35, "work_of_separation_J_per_m2": 2.41, "shortest_distance_across_A": 2.24, "interface_dipole_eV": 0.31}, "standard_errors": {}, "definitions": {"electron_barrier_eV": "The substrate's conduction edge less the Fermi level.", "hole_barrier_eV": "The Fermi level less the substrate's valence edge.", "work_of_separation_J_per_m2": "The energy to part the interface into two relaxed slabs, with the film still strained.", "shortest_distance_across_A": "The shortest distance between an atom of the substrate and one of the film.", "interface_dipole_eV": "How far joining raises the film's levels against the substrate's, from where a common vacuum level puts them."}, "search": ["the learned potential PET-MAD, with D3's dispersion, relaxed 32 placings of 2 pairs of endings, and has a work of separation of 2.28 J/m² for this one", "AlInP₂ ends, before relaxing and in one cell of its face, in AlInP₂, AlInP₂ at 2.1 Å", "Cr₃C₂ ends, before relaxing and in one cell of its face, in Cr, CrC at 0.4 Å, CrC at 1.8 Å, Cr at 2.2 Å", "AlInP₂'s indices are on its ordered cell's axes, and its (112) is the (110) face of its parent zincblende"], "other_endings": ["in the same DFT with Cr₃C₂ ending in CrC, CrC at 0.9 Å, Cr at 2.3 Å, CrC at 2.7 Å, which ranks 1.05 J/m² behind: electron barrier 1.34 eV, hole barrier 0.85 eV, dipole −0.66 eV and work of separation 1.37 J/m², with a bare work function of 4.33 eV for Cr₃C₂ and C–Al nearest across (its joined cell's furthest atom, of C, moved 0.52 Å)"], "bonding": "shortest distance across 2.24 Å (Cr–P, the film's atom first); contacts within 1.17 times their covalent radii and 0.7 Å of both atoms' shortest: Cr–P 12.1 per nm² at 2.24–2.47 Å, Cr–Al 6.6 per nm² at 2.35–2.85 Å, Cr–In 5.5 per nm² at 2.65–2.83 Å", "structure": {"cell_A": [[5.656, 0.0, 0.0], [0.0, 16.043, 0.0], [0.0, 0.0, 43.2]], "symbols": "P In Al P P In Al P P In Al P P In Al P P In Al P P In Al P P In Al P P In Al P P In Al P P In Al P P In Al P P In Al P P In Al P P In Al P P In Al P P In Al P P In Al P P In Al P C Cr Cr C Cr Cr C C Cr Cr C Cr Cr C Cr Cr C C Cr Cr C Cr Cr C Cr Cr C C Cr Cr C Cr Cr C Cr Cr C C Cr Cr C Cr Cr C Cr Cr C C Cr Cr C Cr Cr C Cr Cr C C Cr Cr C Cr Cr C Cr Cr C C Cr Cr C Cr Cr C Cr Cr C C Cr Cr C Cr Cr C Cr Cr C C Cr Cr C Cr Cr C Cr Cr C C Cr Cr C Cr Cr C Cr Cr C C Cr Cr C Cr Cr C Cr Cr C C Cr Cr", "substrate_atoms": 72, "positions_from_the_learned_potential_A": [[4.18, 5.84, 7.53], [5.26, 7.99, 8.2], [5.23, 3.91, 8.25], [3.98, 2.04, 7.69], [1.39, 3.85, 9.73], [2.83, 5.94, 9.7], [2.82, 1.95, 9.75], [1.42, 0.02, 9.92], [4.22, 1.86, 11.7], [5.63, 3.96, 11.84], [5.64, 7.96, 11.84], [4.2, 6.05, 11.87], [1.41, 7.88, 13.73], [2.83, 1.95, 13.82], [2.83, 5.96, 13.82], [1.41, 4.05, 13.91], [4.24, 5.88, 15.73], [5.66, 7.98, 15.82], [-0.0, 3.97, 15.82], [4.24, 2.05, 15.91], [1.41, 3.89, 17.74], [2.83, 5.98, 17.83], [2.83, 1.97, 17.83], [1.41, 0.06, 17.92], [4.18, 1.9, 19.82], [0.04, 3.95, 19.87], [5.65, 7.98, 19.79], [4.27, 6.05, 19.94], [1.5, 8.0, 21.62], [2.78, 1.95, 21.98], [2.83, 6.04, 21.82], [1.39, 4.11, 22.06], [4.03, 6.31, 23.84], [0.27, 15.35, 23.93], [5.48, 4.23, 23.89], [4.25, 2.08, 24.1], [4.18, 13.87, 7.53], [5.26, 16.01, 8.2], [5.23, 11.93, 8.25], [3.98, 10.06, 7.69], [1.39, 11.87, 9.73], [2.83, 13.96, 9.7], [2.82, 9.97, 9.75], [1.42, 8.04, 9.92], [4.22, 9.88, 11.7], [5.63, 11.98, 11.84], [5.64, 15.98, 11.84], [4.2, 14.07, 11.87], [1.41, 15.9, 13.73], [2.83, 9.97, 13.82], [2.83, 13.98, 13.82], [1.41, 12.07, 13.91], [4.24, 13.9, 15.73], [5.66, 16.0, 15.82], [-0.0, 11.99, 15.82], [4.24, 10.07, 15.91], [1.41, 11.91, 17.74], [2.83, 14.0, 17.83], [2.83, 9.99, 17.83], [1.41, 8.08, 17.92], [4.24, 9.87, 19.71], [5.56, 11.98, 19.71], [5.62, 0.01, 19.8], [4.26, 14.12, 19.95], [1.35, 15.89, 21.71], [3.05, 10.05, 21.92], [2.75, 13.98, 21.76], [1.48, 12.03, 21.64], [3.05, 13.58, 24.14], [0.36, 8.07, 23.81], [0.88, 12.37, 23.83], [4.26, 10.35, 24.18], [0.04, 3.43, 35.67], [4.28, 4.77, 35.52], [4.28, 2.21, 35.13], [0.04, 6.07, 34.91], [0.04, 3.79, 33.6], [4.28, 5.79, 33.35], [4.28, 2.43, 33.13], [0.04, 5.24, 31.99], [0.04, 1.9, 31.78], [4.28, 3.93, 31.39], [4.28, 1.73, 30.27], [0.02, 5.58, 29.99], [0.03, 2.84, 29.43], [4.28, 4.38, 29.23], [4.29, 1.26, 27.97], [0.09, 4.58, 27.75], [0.04, 2.6, 27.33], [4.24, 5.19, 26.6], [4.32, 3.28, 26.11], [5.62, 6.12, 25.71], [0.04, 14.12, 35.67], [4.28, 15.47, 35.52], [4.28, 12.9, 35.13], [0.04, 0.72, 34.91], [0.04, 14.49, 33.6], [4.28, 0.45, 33.35], [4.28, 13.13, 33.13], [0.04, 15.94, 31.99], [0.04, 12.6, 31.78], [4.28, 14.62, 31.39], [4.28, 12.5, 30.24], [0.04, 0.2, 29.95], [0.04, 13.59, 29.37], [4.28, 15.14, 29.09], [4.26, 12.0, 27.97], [0.08, 15.23, 27.53], [0.07, 13.22, 27.23], [4.27, 15.89, 26.37], [4.28, 13.84, 25.99], [5.62, 1.13, 25.79], [0.04, 8.78, 35.67], [4.28, 10.12, 35.52], [4.28, 7.55, 35.13], [0.04, 11.42, 34.91], [0.04, 9.14, 33.6], [4.28, 11.14, 33.35], [4.28, 7.78, 33.13], [0.04, 10.59, 31.99], [0.04, 7.25, 31.78], [4.28, 9.27, 31.39], [4.28, 7.1, 30.26], [0.03, 10.95, 29.97], [0.03, 8.22, 29.44], [4.28, 9.75, 29.24], [4.31, 6.64, 27.99], [0.07, 9.89, 27.72], [0.02, 7.92, 27.29], [4.25, 10.52, 26.62], [4.32, 8.59, 25.99], [5.63, 11.57, 25.84], [2.86, 3.43, 35.67], [1.45, 4.77, 35.52], [1.45, 2.21, 35.13], [2.86, 6.07, 34.91], [2.86, 3.79, 33.6], [1.45, 5.79, 33.35], [1.45, 2.43, 33.13], [2.86, 5.24, 31.99], [2.86, 1.9, 31.78], [1.45, 3.93, 31.39], [1.45, 1.73, 30.26], [2.87, 5.57, 29.98], [2.87, 2.83, 29.42], [1.45, 4.38, 29.26], [1.43, 1.26, 27.96], [2.81, 4.55, 27.7], [2.86, 2.6, 27.32], [1.48, 5.25, 26.45], [1.4, 3.28, 26.1], [2.92, 6.42, 25.84], [2.86, 14.12, 35.67], [1.45, 15.47, 35.52], [1.45, 12.9, 35.13], [2.86, 0.72, 34.91], [2.86, 14.49, 33.6], [1.45, 0.45, 33.35], [1.45, 13.13, 33.13], [2.86, 15.94, 31.99], [2.86, 12.6, 31.78], [1.45, 14.62, 31.39], [1.45, 12.49, 30.24], [2.87, 0.2, 29.95], [2.86, 13.6, 29.39], [1.45, 15.14, 29.1], [1.48, 11.96, 27.94], [2.84, 15.25, 27.53], [2.88, 13.26, 27.29], [1.46, 15.94, 26.29], [1.5, 13.82, 25.96], [2.91, 1.21, 25.85], [2.86, 8.78, 35.67], [1.45, 10.12, 35.52], [1.45, 7.55, 35.13], [2.86, 11.42, 34.91], [2.86, 9.14, 33.6], [1.45, 11.14, 33.35], [1.45, 7.78, 33.13], [2.86, 10.59, 31.99], [2.86, 7.25, 31.78], [1.45, 9.27, 31.39], [1.45, 7.1, 30.25], [2.87, 10.95, 29.97], [2.87, 8.21, 29.42], [1.45, 9.76, 29.24], [1.4, 6.62, 28.0], [2.82, 9.88, 27.68], [2.9, 7.9, 27.29], [1.47, 10.51, 26.43], [1.44, 8.52, 26.17], [2.93, 11.66, 25.66]], "relaxed_positions_A": [[4.18, 5.84, 7.53], [5.26, 7.99, 8.2], [5.23, 3.91, 8.25], [3.98, 2.04, 7.69], [1.39, 3.85, 9.73], [2.83, 5.94, 9.7], [2.82, 1.95, 9.75], [1.42, 0.02, 9.92], [4.22, 1.86, 11.7], [5.63, 3.96, 11.84], [5.64, 7.96, 11.84], [4.2, 6.05, 11.87], [1.41, 7.88, 13.73], [2.83, 1.95, 13.82], [2.83, 5.96, 13.82], [1.41, 4.05, 13.91], [4.24, 5.88, 15.73], [5.66, 7.98, 15.82], [0.0, 3.97, 15.82], [4.24, 2.05, 15.91], [1.41, 3.89, 17.74], [2.83, 5.98, 17.83], [2.83, 1.97, 17.83], [1.41, 0.06, 17.92], [4.17, 1.9, 19.82], [0.03, 3.95, 19.89], [5.66, 7.99, 19.8], [4.26, 6.06, 19.94], [1.49, 8.02, 21.65], [2.78, 1.96, 22.02], [2.82, 6.05, 21.84], [1.4, 4.11, 22.06], [4.1, 6.18, 23.83], [0.25, 15.25, 23.94], [5.52, 4.15, 23.91], [4.24, 2.05, 24.14], [4.18, 13.87, 7.53], [5.26, 16.01, 8.2], [5.23, 11.93, 8.25], [3.98, 10.06, 7.69], [1.39, 11.87, 9.73], [2.83, 13.96, 9.7], [2.82, 9.97, 9.75], [1.42, 8.04, 9.92], [4.22, 9.88, 11.7], [5.63, 11.98, 11.84], [5.64, 15.98, 11.84], [4.2, 14.07, 11.87], [1.41, 15.9, 13.73], [2.83, 9.97, 13.82], [2.83, 13.98, 13.82], [1.41, 12.07, 13.91], [4.24, 13.9, 15.73], [5.66, 16.0, 15.82], [0.0, 11.99, 15.82], [4.24, 10.07, 15.91], [1.41, 11.91, 17.74], [2.83, 14.0, 17.83], [2.83, 9.99, 17.83], [1.41, 8.08, 17.92], [4.25, 9.87, 19.71], [5.57, 11.98, 19.74], [5.63, 0.02, 19.81], [4.27, 14.12, 19.94], [1.34, 15.9, 21.74], [3.08, 10.03, 21.94], [2.75, 14.0, 21.76], [1.52, 12.03, 21.63], [3.1, 13.62, 24.16], [0.32, 8.03, 23.82], [1.01, 12.34, 23.85], [4.17, 10.31, 24.26], [0.04, 3.43, 35.7], [4.28, 4.78, 35.54], [4.28, 2.21, 35.15], [0.04, 6.07, 34.94], [0.04, 3.8, 33.62], [4.28, 5.8, 33.37], [4.28, 2.44, 33.15], [0.04, 5.25, 32.02], [0.04, 1.91, 31.8], [4.28, 3.93, 31.41], [4.28, 1.74, 30.29], [0.02, 5.58, 30.0], [0.03, 2.86, 29.45], [4.28, 4.39, 29.24], [4.29, 1.29, 28.0], [0.08, 4.57, 27.75], [0.03, 2.6, 27.34], [4.24, 5.2, 26.59], [4.28, 3.28, 26.13], [5.61, 6.18, 25.77], [0.04, 14.13, 35.7], [4.28, 15.47, 35.54], [4.28, 12.91, 35.15], [0.04, 0.73, 34.94], [0.04, 14.49, 33.62], [4.28, 0.45, 33.37], [4.28, 13.13, 33.15], [0.04, 15.94, 32.02], [0.04, 12.6, 31.8], [4.28, 14.63, 31.41], [4.28, 12.48, 30.27], [0.03, 0.2, 29.99], [0.04, 13.57, 29.4], [4.28, 15.13, 29.15], [4.27, 12.03, 27.97], [0.08, 15.26, 27.63], [0.06, 13.25, 27.24], [4.26, 15.94, 26.46], [4.28, 13.94, 26.03], [5.6, 1.08, 25.8], [0.04, 8.78, 35.7], [4.28, 10.12, 35.54], [4.28, 7.56, 35.15], [0.04, 11.42, 34.94], [0.04, 9.15, 33.62], [4.28, 11.15, 33.37], [4.28, 7.79, 33.15], [0.04, 10.59, 32.02], [0.04, 7.25, 31.8], [4.28, 9.28, 31.41], [4.28, 7.1, 30.29], [0.03, 10.94, 29.99], [0.03, 8.22, 29.46], [4.28, 9.76, 29.25], [4.29, 6.67, 27.98], [0.07, 9.9, 27.74], [0.04, 7.93, 27.34], [4.24, 10.54, 26.61], [4.34, 8.64, 26.05], [5.64, 11.55, 25.81], [2.86, 3.43, 35.7], [1.45, 4.78, 35.54], [1.45, 2.21, 35.15], [2.86, 6.07, 34.94], [2.86, 3.8, 33.62], [1.45, 5.8, 33.37], [1.45, 2.44, 33.15], [2.86, 5.25, 32.02], [2.86, 1.91, 31.8], [1.45, 3.93, 31.41], [1.45, 1.75, 30.28], [2.88, 5.57, 30.0], [2.87, 2.86, 29.44], [1.45, 4.39, 29.26], [1.43, 1.28, 28.01], [2.81, 4.56, 27.72], [2.86, 2.59, 27.36], [1.46, 5.25, 26.46], [1.42, 3.25, 26.13], [2.88, 6.4, 25.83], [2.86, 14.13, 35.7], [1.45, 15.47, 35.54], [1.45, 12.91, 35.15], [2.86, 0.73, 34.94], [2.86, 14.49, 33.62], [1.45, 0.45, 33.37], [1.45, 13.13, 33.15], [2.86, 15.94, 32.02], [2.86, 12.6, 31.8], [1.45, 14.63, 31.41], [1.45, 12.49, 30.27], [2.87, 0.21, 29.99], [2.87, 13.59, 29.42], [1.45, 15.13, 29.15], [1.46, 12.01, 27.98], [2.84, 15.26, 27.62], [2.88, 13.3, 27.32], [1.45, 15.97, 26.36], [1.52, 13.89, 25.99], [2.87, 1.15, 25.86], [2.86, 8.78, 35.7], [1.45, 10.12, 35.54], [1.45, 7.56, 35.15], [2.86, 11.42, 34.94], [2.86, 9.15, 33.62], [1.45, 11.15, 33.37], [1.45, 7.79, 33.15], [2.86, 10.59, 32.02], [2.86, 7.25, 31.8], [1.45, 9.28, 31.41], [1.45, 7.11, 30.28], [2.88, 10.93, 29.99], [2.87, 8.21, 29.44], [1.45, 9.75, 29.26], [1.43, 6.65, 28.03], [2.82, 9.9, 27.71], [2.91, 7.93, 27.31], [1.46, 10.57, 26.47], [1.46, 8.53, 26.17], [2.89, 11.7, 25.7]], "largest_force_eV_per_A": 0.042}, "notes_on_the_results": {"warnings": ["The joined cell has rearranged, moving an atom of P in AlInP₂ by 1.3 Å, and another search could end elsewhere."]}, "run_times": ["structure search with the learned potential PET-MAD and D3 (192 atoms): 457 s on 16 vCPUs (AMD EPYC).", "r²SCAN+rVV10 potentials and edges of a bulk crystal in our DFT code (4 atoms): 5 s on 16 vCPUs (AMD EPYC).", "HSE06 band edges of a bulk crystal in our DFT code (4 atoms): 7 s on 16 vCPUs (AMD EPYC).", "r²SCAN+rVV10 relaxation of a slab in our DFT code, 5 runs (72 to 192 atoms): 50 to 921 s each on 16 vCPUs (AMD EPYC).", "r²SCAN+rVV10 single point of a slab in our DFT code, 5 runs (72 to 192 atoms): 34 to 353 s each on 16 vCPUs (AMD EPYC, Intel Xeon)."]}